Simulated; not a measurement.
{"series": "Ordered monolayers: R–COOH → RCOO* + ½ H₂; bare Ir(111); 2.62 molecules per nm²", "what_changes": "the tail", "about": "These values are gathered from the members' own records, and the series may have further members that aren't given here. A pair of members is compared in the methods that have both. The methods disagree on it if two put it in opposite orders, each by more than any stated margin, and it's otherwise too close to tell if one is within that margin. Signs are counted likewise. A percentage is null where the mean size is within the margin. Agreement between methods doesn't show that they're right.", "quantities": [{"quantity": "the energy of the equation, per molecule, in eV"}, {"quantity": "the change of work function, in eV", "methods_and_checks": ["Plane-wave PAW DFT in VASP 6.6.1, at 0 K with no vibrations. rev-vdW-DF2 relaxed the structures, and r²SCAN+rVV10, optB88-vdW and BEEF-vdW are single points on those. These calculations missed our marks against measured monolayers, as their changes of work function are off by 69 to 87%, mostly too negative, and their energies are unchecked. A second, harder search of 55 random layers found a packing over 0.1 eV lower for 3 of them, by up to 0.3 eV (16%). It moved their changes of work function, which depend strongly on the packing, by about 0.14 eV (12%) on average, and by up to 1.6 eV."], "members": [{"member": "R = 1H,1H,2H,2H-perfluorohexyl", "rev-vdW-DF2": -1.22, "r²SCAN+rVV10": -1.2, "optB88-vdW": -1.18, "BEEF-vdW": -1.09}, {"member": "R = pentafluorophenyl", "note": "A ring has leant over, and binds the metal through its own carbons, so its values are unlike an upright layer's, which in BEEF-vdW is often the lower.", "rev-vdW-DF2": 0.57, "r²SCAN+rVV10": 0.62, "optB88-vdW": 0.64, "BEEF-vdW": 0.78}, {"member": "R = 1H,1H,2H,2H-perfluorodecyl", "rev-vdW-DF2": -1.03, "r²SCAN+rVV10": -1.01, "optB88-vdW": -0.98, "BEEF-vdW": -0.88}], "agreement": {"margin": 0.3, "all methods": {"on_each_member's_sign": {"agree": 3, "disagree": 0}, "on_each_pair's_order": {"agree": 2, "disagree": 0, "too_close_to_tell": 1}}, "r²SCAN+rVV10 against rev-vdW-DF2": {"on_each_member's_sign": {"agree": 3, "disagree": 0}, "on_each_pair's_order": {"agree": 2, "disagree": 0, "too_close_to_tell": 1}, "mean_difference": 0.03, "mean_absolute_difference_as_percent_of_the_mean_size": 3.2, "mean_absolute_difference_in_changes_between_members_as_percent_of_their_mean_size": 1.7}, "optB88-vdW against rev-vdW-DF2": {"on_each_member's_sign": {"agree": 3, "disagree": 0}, "on_each_pair's_order": {"agree": 2, "disagree": 0, "too_close_to_tell": 1}, "mean_difference": 0.0533, "mean_absolute_difference_as_percent_of_the_mean_size": 5.7, "mean_absolute_difference_in_changes_between_members_as_percent_of_their_mean_size": 1.7}, "BEEF-vdW against rev-vdW-DF2": {"on_each_member's_sign": {"agree": 3, "disagree": 0}, "on_each_pair's_order": {"agree": 2, "disagree": 0, "too_close_to_tell": 1}, "mean_difference": 0.163, "mean_absolute_difference_as_percent_of_the_mean_size": 17.4, "mean_absolute_difference_in_changes_between_members_as_percent_of_their_mean_size": 4.5}}}]}